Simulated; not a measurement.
{"formula": "Cs2Gd2Bi2S", "space_group": "I4/mmm", "property": "plasma frequency and Fermi velocity", "method": {"name": "r²SCAN+rVV10", "program": "The DFT code and BoltzTraP2 26.3.1", "known_error": "In our tests on 28 metals, its plasma frequencies missed the measured ones by 13% in the median and were mostly too high, most of all in the magnets Fe and FeSn, at 1.7 and 2.6 times the measured."}, "notes": ["BoltzTraP2 interpolated the bands from 525 irreducible k-points. The sums over the Fermi surface are at 300 K, without spin–orbit coupling. The plasma frequency is Drude's, unscreened. All electrons are taken to have one mean free path λ, which isn't calculated. Correlations that make electrons heavier are left out.", "These are the figures of the magnetic order that is given, and can change much with that order."], "caution": "Some of these results are doubtful; see the notes after them.", "structure": {"cell": {"a": 5.333, "c": 19.408}, "sites": [["Cs", "4e", 0, 0, 0.1834], ["Gd", "4c", 0, 0.5, 0], ["Bi", "4e", 0, 0, 0.3945], ["S", "2a", 0, 0, 0]], "relaxed_in": "r²SCAN+rVV10", "starting_structure": "a guess, made by putting other elements into another crystal's structure, and relaxing or resizing it with learned potentials"}, "values": {"plasma_frequency_eV": 1.19, "rms_fermi_velocity_1e5_m_per_s": 2.88, "resistivity_times_mean_free_path_1e-16_ohm_m2": 114, "lowest_plasma_frequency_eV": 0.63, "highest_plasma_frequency_eV": 1.39, "resistivity_times_mean_free_path_along_best_axis_1e-16_ohm_m2": 86.5, "resistivity_times_mean_free_path_along_worst_axis_1e-16_ohm_m2": 314, "spin_polarisation_of_current_percent": 90}, "ground_state": {"method": "r²SCAN+rVV10", "program": "dft", "energy_above_hull_meV_per_atom": 4, "magnetic_order": "ferromagnetic", "kind_of_order_is_decided_in_this_method": false}, "notes_on_the_results": {"notes": ["The plasma frequency is 1.39 eV in the ab plane and 0.63 along c, with a root mean square of 1.19.", "The resistivity times λ is 86.5 × 10⁻¹⁶ Ω m² in the ab plane and 314 along c, with a harmonic mean of 114.", "The mean plasma frequency is 1.16 eV for the majority spin and 0.26 eV for the minority spin, which add in squares. In these sums the two spins have 0.24 and 0.02 states per eV and atom, with root-mean-square velocities of 2.92 and 2.36 × 10⁵ m/s. With one relaxation time, the current's spin polarisation is 90%, in favour of the majority spin.", "In this method it has few carriers, whose number rests on a slight overlap of the bands, so these figures are only rough.", "The remaining notes are on the crystal's structure and ground state.", "The magnetic order is undecided, since the lowest states are too close to rank with confidence.", "r²SCAN+rVV10 can choose the wrong magnetic order in a metal."]}, "run_times": {"this_property": ["r²SCAN+rVV10 single point with band energies, 7 runs (7 atoms, 392 k-points, spin-polarised): from 19 s to 72 s (both of those: bands at 320 k-points) on 16 vCPUs, summing to 5.0 min.", "BoltzTraP2, band interpolation and Boltzmann transport, 4 runs (7 atoms, 5 bands): from 2 s (210 irreducible k-points) to 5 s (525 irreducible k-points) on 4 vCPUs (AMD EPYC), summing to 13 s.", "Together these used 81 vCPU-minutes."]}}